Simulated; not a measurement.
{"series": "Wet etching by F⁻ with NH₄⁺, with 3 further water molecules: Si–H, with H or OH on the centre", "what_changes": "the number of OH groups on the centre", "about": "These values are gathered from the members' own records, and the series may have further members that aren't given here. A pair of members is compared in the methods that have both. The methods disagree on it if two put it in opposite orders, each by more than any stated margin, and it's otherwise too close to tell if one is within that margin. Signs are counted likewise. A percentage is null where the mean size is within the margin. Agreement between methods doesn't show that they're right.", "quantities": [{"quantity": "the free-energy barrier at 25 °C, in kJ/mol, as the largest rise from the separate reactants, their complex or an intermediate", "methods_and_checks": ["Each cluster is a free molecule, whose name gives the bond that breaks after a dash, or as atoms 1 and 2 of its SMILES, and one step's rate isn't a film's etch rate. The functionals' values are def2-TZVPD single points by PySCF 2.15.1, in SMD water unless another continuum is named, on B3LYP-D4's structures, which a learned potential proposed, and with B3LYP-D4's vibrations. Any CCSD(T) is Psi4 1.11's DLPNO, with MP2's correction to the basis limit and ωB97M-V's solvation. The separate reactants are the cluster alone, and the etchant with its waters, each at 1 mol/L but for water, which is pure. Every method's barrier is along the path whose top is the lowest found by ωB97M-V, though it may start from a minimum beside that path, and every method's highest free energy is on that same path, which needn't be the lowest by the other methods. These calculations missed their check against measurements. ωB97M-V's barriers are 13 kJ/mol (17%) off on average for molecules in water, and order 49 of 53 clearly different pairs rightly, but its differences are about as far off as the measured ones are large. Against films' etch rates it's 27 kJ/mol (30%) off for Si, Ge and their compounds, and 44 (54%) too low for metals' oxides. It orders only 24 of 35 clear pairs of films rightly, and wrongly makes nitride faster than silica in dilute HF, and Ge slower than Si in H₂O₂.", "The etchant's parts start together, and the cost of bringing them together from a dilute bath is left out."], "members": [{"member": "SiH₃–H", "note": "Associative. Its zero leaves out the coming together of F⁻ and NH₄⁺ from a dilute bath, whose free energy is −6 kJ/mol by ωB97M-V at 1 mol/L, from three waters round each.", "ωB97M-V": 99.1, "PBE0-D3(BJ)": 90.2, "r²SCAN-D4": 85.3, "LC-ωPBE-D3(BJ)": 105.3, "CCSD(T)": 106.0, "ωB97M-V in C-PCM": 90.1}, {"member": "Si(OH)₃–H", "note": "Associative. Its zero leaves out the coming together of F⁻ and NH₄⁺ from a dilute bath, whose free energy is −6 kJ/mol by ωB97M-V at 1 mol/L, from three waters round each.", "ωB97M-V": 88.1, "PBE0-D3(BJ)": 79.2, "r²SCAN-D4": 66.0, "LC-ωPBE-D3(BJ)": 96.0, "CCSD(T)": 93.3, "ωB97M-V in C-PCM": 78.6}], "agreement": {"margin": 4.0, "all methods": {"on_each_member's_sign": {"agree": 2, "disagree": 0}, "on_each_pair's_order": {"agree": 1, "disagree": 0}}, "PBE0-D3(BJ) against ωB97M-V": {"on_each_member's_sign": {"agree": 2, "disagree": 0}, "on_each_pair's_order": {"agree": 1, "disagree": 0}, "mean_difference": -8.9, "mean_absolute_difference_as_percent_of_the_mean_size": 9.5, "mean_absolute_difference_in_changes_between_members_as_percent_of_their_mean_size": 0.0}, "r²SCAN-D4 against ωB97M-V": {"on_each_member's_sign": {"agree": 2, "disagree": 0}, "on_each_pair's_order": {"agree": 1, "disagree": 0}, "mean_difference": -17.9, "mean_absolute_difference_as_percent_of_the_mean_size": 19.2, "mean_absolute_difference_in_changes_between_members_as_percent_of_their_mean_size": 75.5}, "LC-ωPBE-D3(BJ) against ωB97M-V": {"on_each_member's_sign": {"agree": 2, "disagree": 0}, "on_each_pair's_order": {"agree": 1, "disagree": 0}, "mean_difference": 7.05, "mean_absolute_difference_as_percent_of_the_mean_size": 7.5, "mean_absolute_difference_in_changes_between_members_as_percent_of_their_mean_size": 15.5}, "CCSD(T) against ωB97M-V": {"on_each_member's_sign": {"agree": 2, "disagree": 0}, "on_each_pair's_order": {"agree": 1, "disagree": 0}, "mean_difference": 6.05, "mean_absolute_difference_as_percent_of_the_mean_size": 6.5, "mean_absolute_difference_in_changes_between_members_as_percent_of_their_mean_size": 15.5}, "ωB97M-V in C-PCM against ωB97M-V": {"on_each_member's_sign": {"agree": 2, "disagree": 0}, "on_each_pair's_order": {"agree": 1, "disagree": 0}, "mean_difference": -9.25, "mean_absolute_difference_as_percent_of_the_mean_size": 9.9, "mean_absolute_difference_in_changes_between_members_as_percent_of_their_mean_size": 4.5}}}, {"quantity": "the path's highest free energy above the separate reactants at 25 °C, in kJ/mol", "methods_and_checks": ["Each cluster is a free molecule, whose name gives the bond that breaks after a dash, or as atoms 1 and 2 of its SMILES, and one step's rate isn't a film's etch rate. The functionals' values are def2-TZVPD single points by PySCF 2.15.1, in SMD water unless another continuum is named, on B3LYP-D4's structures, which a learned potential proposed, and with B3LYP-D4's vibrations. Any CCSD(T) is Psi4 1.11's DLPNO, with MP2's correction to the basis limit and ωB97M-V's solvation. The separate reactants are the cluster alone, and the etchant with its waters, each at 1 mol/L but for water, which is pure. Every method's barrier is along the path whose top is the lowest found by ωB97M-V, though it may start from a minimum beside that path, and every method's highest free energy is on that same path, which needn't be the lowest by the other methods. These calculations missed their check against measurements. ωB97M-V's barriers are 13 kJ/mol (17%) off on average for molecules in water, and order 49 of 53 clearly different pairs rightly, but its differences are about as far off as the measured ones are large. Against films' etch rates it's 27 kJ/mol (30%) off for Si, Ge and their compounds, and 44 (54%) too low for metals' oxides. It orders only 24 of 35 clear pairs of films rightly, and wrongly makes nitride faster than silica in dilute HF, and Ge slower than Si in H₂O₂.", "The etchant's parts start together, and the cost of bringing them together from a dilute bath is left out."], "members": [{"member": "SiH₃–H", "ωB97M-V": 99.1, "PBE0-D3(BJ)": 90.2, "r²SCAN-D4": 85.3, "LC-ωPBE-D3(BJ)": 105.3, "CCSD(T)": 106.0, "ωB97M-V in C-PCM": 90.1}, {"member": "Si(OH)₃–H", "ωB97M-V": 88.1, "PBE0-D3(BJ)": 79.2, "r²SCAN-D4": 66.0, "LC-ωPBE-D3(BJ)": 96.0, "CCSD(T)": 93.3, "ωB97M-V in C-PCM": 78.6}], "agreement": {"margin": 4.0, "all methods": {"on_each_member's_sign": {"agree": 2, "disagree": 0}, "on_each_pair's_order": {"agree": 1, "disagree": 0}}, "PBE0-D3(BJ) against ωB97M-V": {"on_each_member's_sign": {"agree": 2, "disagree": 0}, "on_each_pair's_order": {"agree": 1, "disagree": 0}, "mean_difference": -8.9, "mean_absolute_difference_as_percent_of_the_mean_size": 9.5, "mean_absolute_difference_in_changes_between_members_as_percent_of_their_mean_size": 0.0}, "r²SCAN-D4 against ωB97M-V": {"on_each_member's_sign": {"agree": 2, "disagree": 0}, "on_each_pair's_order": {"agree": 1, "disagree": 0}, "mean_difference": -17.9, "mean_absolute_difference_as_percent_of_the_mean_size": 19.2, "mean_absolute_difference_in_changes_between_members_as_percent_of_their_mean_size": 75.5}, "LC-ωPBE-D3(BJ) against ωB97M-V": {"on_each_member's_sign": {"agree": 2, "disagree": 0}, "on_each_pair's_order": {"agree": 1, "disagree": 0}, "mean_difference": 7.05, "mean_absolute_difference_as_percent_of_the_mean_size": 7.5, "mean_absolute_difference_in_changes_between_members_as_percent_of_their_mean_size": 15.5}, "CCSD(T) against ωB97M-V": {"on_each_member's_sign": {"agree": 2, "disagree": 0}, "on_each_pair's_order": {"agree": 1, "disagree": 0}, "mean_difference": 6.05, "mean_absolute_difference_as_percent_of_the_mean_size": 6.5, "mean_absolute_difference_in_changes_between_members_as_percent_of_their_mean_size": 15.5}, "ωB97M-V in C-PCM against ωB97M-V": {"on_each_member's_sign": {"agree": 2, "disagree": 0}, "on_each_pair's_order": {"agree": 1, "disagree": 0}, "mean_difference": -9.25, "mean_absolute_difference_as_percent_of_the_mean_size": 9.9, "mean_absolute_difference_in_changes_between_members_as_percent_of_their_mean_size": 4.5}}}]}